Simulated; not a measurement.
{"material": "P-31m PbSb₂O₆(11-20) on R-3 MnTiO₃(0001)", "family": "junctions of semiconductors and insulators", "design": {"substrate": "MnTiO3", "film": "PbSb2O6", "fit": 1}, "method": "One abrupt interface between two stoichiometric slabs in vacuum, at 0 K, with the film strained to the substrate. Indices are on the axes of each space group's standard setting. Each crystal was relaxed beforehand in r²SCAN+rVV10 in VASP. The learned potential PET-MAD ranked its faces and endings, and with D3 chose the arrangement, and but for magnetic metals and some other magnets set the film's thinning and inner displacements and each slab's far face, which DFT holds as they are. r²SCAN+rVV10 in our DFT code (PAW, 480 eV, dipole correction) relaxed up to 6 Å on each side of the interface, and the same atoms of each slab alone, for up to three pairs of endings. The values are those of the pair with the highest work of separation less the cost of its two cuts, which is the potential's less what the bare slabs gain in DFT. Band edges are those of the unstrained bulk crystals in HSE06, plus any spin–orbit shift from r²SCAN in VASP, lined up by the atoms' potentials in each slab's middle, and followed to the interface along any field there.", "check_against_measurements": {"summary": "The valence offsets were compared with published measurements on 103 pairs, whatever face was measured, and the conduction offsets on 40, many of them derived from measured gaps. They were 0.91 and 0.93 eV off (root mean square). Half of the valence offsets were within 0.38 eV, but 19 missed by over 1 eV, and the worst by 3.9 eV. Sorted afterwards, those with a face that is said to be made neutral by a partly filled plane, or with a warning of a field, did no better than predicting no change, and those with a gap of over 6 eV were about 1.2 eV off. The work and the dipole are unchecked. About a fifth of the library was added after this comparison: most of its magnets, ordered alloys and semimetals, every crystal of over 24 atoms, and those with Pr, Nd or a noble gas.", "properties": {"valence offset": {"bar": "missed, with a mean error in a change of 0.92 eV, against a bar of 0.35 and 1.76 for predicting no change", "least_change_taken_as_resolved": "0.95 eV"}, "conduction offset": {"bar": "missed, with a mean error in a change of 0.70 eV, against a bar of 0.35 and 1.42 for predicting no change", "least_change_taken_as_resolved": "0.95 eV"}}}, "known_limit": "Our DFT code often warns that a k-mesh, which is shifted off Γ, lacks the crystal's symmetry. For 107 bulk crystals with that warning, the HSE06 gaps were within 0.1 eV of VASP's. Its effect on the slabs is untested.", "warnings": ["HSE06 can miss a magnet's gap by over 1 eV. It makes those of iron(III)'s and chromium(III)'s oxides too wide, and those of manganese(II)'s compounds too narrow.", "Nothing tests how far the two crystals would react in time, or whether this interface could be grown. Other faces, endings or oxygen contents can give very different values."], "caution": "Some of these results are doubtful; see the notes after them.", "substrate": {"formula": "MnTiO3", "space_group": "R-3", "lattice_lengths_A": [5.113, 5.113, 14.144], "face": "(0001)", "cells_in_the_ending": 1, "outer_planes_before_relaxing": "Mn, O₃ at 0.9 Å, Ti at 1.7 Å, Ti at 2.3 Å", "on_the_relaxed_bare_face": "each element's outermost atom lies at a depth of 0.0 Å for Mn, 0.4 Å for O and 1.2 Å for Ti", "space_group_note": "The group is that without the spins. The cell was relaxed in a magnetic order of lower symmetry.", "hse06_gap_eV": 3.36, "r2scan_rvv10_gap_without_spin_orbit_coupling_eV": 1.86, "spin_orbit_coupling_included": false, "bare_ionisation_energy_eV": 5.3, "bare_electron_affinity_eV": 1.94}, "film": {"formula": "PbSb2O6", "space_group": "P-31m", "lattice_lengths_A": [5.313, 5.313, 5.35], "face": "(11-20)", "cells_in_the_ending": 1, "outer_planes_before_relaxing": "O₂, O at 0.4 Å, PbSb₂ at 1.0 Å, O at 1.6 Å", "on_the_relaxed_bare_face": "each element's outermost atom lies at a depth of 0.0 Å for O, 0.8 Å for Pb and 1.1 Å for Sb", "note": "The lattice lengths are the unstrained crystal's, and the bare levels the strained film's.", "hse06_gap_eV": 3.21, "r2scan_rvv10_gap_without_spin_orbit_coupling_eV": 2.53, "spin_orbit_coupling_included": true, "bare_ionisation_energy_eV": 7.41, "bare_electron_affinity_eV": 4.2}, "fit": "1 cell of PbSb₂O₆(11-20) on 2 of MnTiO₃(0001), with [0001] along [1-210], in 45.3 Å² and 143 atoms; the film is strained by −3.8% and −4.4% in the plane and +3.2% along its normal", "values": {"valence_offset_eV": -1.13, "conduction_offset_eV": -1.27, "work_of_separation_J_per_m2": 1.5, "shortest_distance_across_A": 1.87, "interface_dipole_eV": 0.99, "alignment": "staggered (type II), with the lower conduction edge in PbSb₂O₆ and the higher valence edge in MnTiO₃"}, "standard_errors": {}, "definitions": {"valence_offset_eV": "The film's valence edge less the substrate's.", "conduction_offset_eV": "The film's conduction edge less the substrate's.", "work_of_separation_J_per_m2": "The energy to part the interface into two relaxed slabs, with the film still strained.", "shortest_distance_across_A": "The shortest distance between an atom of the substrate and one of the film.", "interface_dipole_eV": "How far joining raises the film's levels against the substrate's, from where a common vacuum level puts them."}, "search": ["the learned potential PET-MAD, with D3's dispersion, relaxed 32 placings, and has a work of separation of 1.14 J/m² for this one", "MnTiO₃ ends, before relaxing and in one cell of its face, in Mn, O₃ at 0.9 Å, Ti at 1.7 Å, Ti at 2.3 Å", "PbSb₂O₆ ends, before relaxing and in one cell of its face, in O₂, O at 0.4 Å, PbSb₂ at 1.0 Å, O at 1.6 Å", "the potential has no spin, and was given Mg in place of Mn"], "other_endings": [], "bonding": "shortest distance across 1.87 Å (O–Mn, the film's atom first); contacts within 1.17 times their covalent radii and 0.7 Å of both atoms' shortest: O–Mn 8.8 per nm² at 1.87–2.03 Å", "magnetism": ["bulk MnTiO₃ is antiferromagnetic, with 4.4 µB on Mn, which came lowest from 8 collinear starts in VASP's r²SCAN before it was relaxed, though another nearly ties with it; longer and non-collinear orders weren't tried, and the real crystal's may differ", "in our DFT code's spheres, which differ from VASP's, its magnetic atoms nearest the interface have 3.2 µB on Mn, against 3.8 µB on Mn at the bare face; inside the slab they have 4.0 µB on Mn", "MnTiO₃'s cells are counted as magnetic ones, and its slab's moments needn't cancel", "with spins started as in the bulk, the joined cell has 2.0 µB, and its parts 0.0"], "moments_of_the_structures_atoms_bohr_magnetons": [3.74, 0.04, 0.04, 0.04, 0.05, 0.01, 0.01, 0.01, 0.01, -3.94, 4.02, 0.0, 0.0, 0.0, -0.03, 0.01, -0.0, -0.0, -0.0, -4.04, 4.04, 0.0, 0.0, 0.0, -0.01, 0.01, -0.0, -0.0, -0.0, -4.02, 4.05, -0.0, 0.01, -0.0, -0.01, -0.02, -0.01, -0.01, 0.0, -3.16, 3.74, 0.04, 0.04, 0.04, 0.05, 0.01, 0.01, 0.01, 0.01, -3.94, 4.02, 0.0, 0.0, 0.0, -0.03, 0.01, -0.0, -0.0, -0.0, -4.04, 4.04, 0.0, 0.0, 0.0, -0.01, 0.01, -0.01, -0.01, -0.0, -4.0, 4.03, -0.0, 0.0, 0.0, -0.01, -0.03, -0.05, -0.01, -0.06, -3.18, 0.0, 0.0, 0.0, -0.0, -0.0, -0.0, 0.0, 0.0, 0.0, -0.0, 0.0, -0.0, -0.0, -0.0, -0.0, 0.0, 0.0, 0.0, 0.0, 0.0, 0.0, -0.0, -0.0, -0.0, -0.0, 0.0, 0.0, -0.0, -0.0, -0.0, -0.0, -0.0, -0.0, -0.0, -0.0, -0.0, -0.0, -0.0, -0.0, -0.0, -0.0, -0.0, -0.0, -0.0, -0.0, -0.0, -0.0, -0.0, -0.0, -0.0, -0.0, -0.01, -0.01, -0.0, 0.0, 0.0, -0.01, -0.01, -0.0, -0.01, -0.0, -0.0, -0.02], "structure": {"cell_A": [[5.113, 0.0, 0.0], [0.0, 8.856, 0.0], [0.0, 0.0, 50.4]], "symbols": "Mn O O O Ti Ti O O O Mn Mn O O O Ti Ti O O O Mn Mn O O O Ti Ti O O O Mn Mn O O O Ti Ti O O O Mn Mn O O O Ti Ti O O O Mn Mn O O O Ti Ti O O O Mn Mn O O O Ti Ti O O O Mn Mn O O O Ti Ti O O O Mn O O O Pb Sb Sb O O O O O O Pb Sb Sb O O O O O O Pb Sb Sb O O O O O O Pb Sb Sb O O O O O O Pb Sb Sb O O O O O O Pb Sb Sb O O O O O O Pb Sb Sb O O O", "substrate_atoms": 80, "positions_from_the_learned_potential_A": [[2.55, 4.43, 6.84], [1.65, 2.77, 7.12], [4.13, 1.61, 7.12], [1.88, 0.04, 7.12], [5.11, 2.95, 7.92], [2.55, 1.48, 8.44], [0.86, 1.61, 9.29], [3.52, 2.87, 9.29], [0.73, 4.37, 9.29], [2.56, 4.43, 10.22], [5.11, 2.95, 10.79], [4.24, 1.29, 11.69], [1.56, 0.11, 11.69], [1.88, 3.02, 11.69], [2.56, 1.48, 12.52], [2.56, 4.43, 13.07], [3.43, 0.18, 13.9], [1.0, 1.36, 13.9], [3.24, 2.88, 13.9], [5.11, 2.95, 14.8], [2.56, 1.48, 15.5], [4.24, 4.24, 16.4], [1.56, 3.07, 16.4], [4.43, 1.55, 16.4], [2.56, 4.43, 17.24], [5.11, 2.95, 17.79], [3.43, 3.14, 18.62], [1.0, 4.31, 18.62], [0.68, 1.41, 18.62], [2.56, 1.48, 19.53], [2.55, 4.43, 20.16], [1.67, 2.77, 21.01], [4.15, 1.57, 21.01], [1.86, 0.08, 21.0], [5.1, 2.97, 21.89], [2.54, 1.49, 22.36], [0.93, 1.65, 23.28], [3.51, 2.87, 23.13], [0.73, 4.42, 23.18], [5.04, 8.84, 23.83], [5.11, 8.86, 6.84], [4.21, 7.2, 7.12], [1.57, 6.04, 7.12], [4.44, 4.47, 7.12], [2.55, 7.38, 7.92], [5.11, 5.9, 8.44], [3.42, 6.04, 9.29], [0.97, 7.3, 9.29], [3.28, 8.8, 9.29], [5.11, 0.0, 10.22], [2.56, 7.38, 10.79], [1.68, 5.72, 11.69], [4.11, 4.54, 11.69], [4.43, 7.45, 11.69], [5.11, 5.9, 12.52], [5.11, 8.86, 13.07], [0.88, 4.61, 13.9], [3.56, 5.79, 13.9], [0.68, 7.31, 13.9], [2.56, 7.38, 14.8], [5.11, 5.9, 15.5], [1.68, 8.67, 16.4], [4.11, 7.49, 16.4], [1.88, 5.97, 16.4], [5.11, 8.86, 17.24], [2.56, 7.38, 17.79], [0.88, 7.56, 18.62], [3.56, 8.74, 18.62], [3.24, 5.83, 18.62], [0.0, 5.91, 19.51], [0.0, 0.0, 20.14], [4.23, 7.22, 20.99], [1.56, 6.02, 20.97], [4.44, 4.48, 20.98], [2.55, 7.37, 21.88], [5.11, 5.92, 22.33], [3.43, 6.02, 23.11], [0.97, 7.27, 23.17], [3.2, 8.81, 23.19], [2.59, 4.42, 23.88], [0.57, 7.23, 43.56], [0.57, 1.48, 43.56], [1.04, 4.35, 43.15], [2.08, 8.78, 42.73], [5.09, 2.85, 42.45], [5.09, 5.86, 42.45], [3.8, 4.35, 42.21], [3.83, 1.73, 41.34], [3.82, 6.97, 41.34], [0.97, 2.76, 40.74], [0.97, 5.95, 40.74], [0.95, 8.78, 40.52], [2.54, 4.35, 39.76], [4.99, 7.27, 39.75], [4.99, 1.44, 39.75], [3.93, 8.78, 39.07], [3.91, 6.04, 38.63], [3.91, 2.67, 38.62], [1.04, 7.12, 38.09], [1.04, 1.6, 38.09], [1.05, 4.36, 37.66], [2.5, 8.78, 37.02], [5.06, 2.85, 37.02], [5.06, 5.86, 37.02], [3.95, 4.35, 36.37], [3.97, 1.59, 35.95], [3.96, 7.11, 35.94], [1.04, 2.69, 35.35], [1.04, 6.02, 35.35], [1.05, 8.78, 34.92], [2.5, 4.36, 34.27], [5.06, 7.28, 34.27], [5.06, 1.43, 34.27], [3.95, 8.78, 33.63], [3.97, 6.02, 33.2], [3.96, 2.69, 33.2], [1.04, 7.12, 32.6], [1.04, 1.6, 32.61], [1.05, 4.36, 32.18], [2.5, 8.78, 31.53], [5.06, 2.85, 31.53], [5.06, 5.86, 31.53], [3.95, 4.35, 30.88], [4.07, 1.57, 30.38], [4.07, 7.16, 30.4], [1.17, 2.68, 29.94], [1.17, 6.04, 29.95], [1.27, 8.8, 29.34], [2.54, 4.36, 28.84], [0.14, 7.27, 28.79], [0.14, 1.47, 28.76], [4.2, 8.79, 28.01], [4.18, 5.91, 27.82], [4.22, 2.85, 27.78], [1.35, 6.81, 27.23], [1.32, 1.83, 27.15], [1.28, 4.34, 25.94], [2.62, 8.72, 25.97], [5.09, 2.82, 26.0], [5.1, 5.87, 26.09], [3.9, 4.38, 25.53], [4.34, 1.26, 25.33], [4.48, 7.45, 25.34]], "relaxed_positions_A": [[2.55, 4.43, 6.84], [1.65, 2.77, 7.12], [4.13, 1.61, 7.12], [1.88, 0.04, 7.12], [5.11, 2.95, 7.92], [2.55, 1.48, 8.44], [0.86, 1.61, 9.29], [3.52, 2.87, 9.29], [0.73, 4.37, 9.29], [2.56, 4.43, 10.22], [5.11, 2.95, 10.79], [4.24, 1.29, 11.69], [1.56, 0.11, 11.69], [1.88, 3.02, 11.69], [2.56, 1.48, 12.52], [2.56, 4.43, 13.07], [3.43, 0.18, 13.9], [1.0, 1.36, 13.9], [3.24, 2.88, 13.9], [5.11, 2.95, 14.8], [2.56, 1.48, 15.5], [4.24, 4.24, 16.4], [1.56, 3.07, 16.4], [4.43, 1.55, 16.4], [2.56, 4.43, 17.24], [5.11, 2.95, 17.79], [3.43, 3.14, 18.62], [1.0, 4.31, 18.62], [0.68, 1.41, 18.62], [2.56, 1.48, 19.51], [2.54, 4.43, 20.26], [1.62, 2.75, 21.11], [4.11, 1.63, 21.14], [1.91, 0.08, 21.07], [5.1, 2.98, 22.03], [2.54, 1.48, 22.45], [0.84, 1.47, 23.31], [3.38, 2.98, 23.26], [0.88, 4.4, 23.23], [5.1, 8.82, 24.14], [5.11, 8.86, 6.84], [4.21, 7.2, 7.12], [1.57, 6.04, 7.12], [4.44, 4.47, 7.12], [2.55, 7.38, 7.92], [5.11, 5.9, 8.44], [3.42, 6.04, 9.29], [0.97, 7.3, 9.29], [3.28, 8.8, 9.29], [5.11, 0.0, 10.22], [2.56, 7.38, 10.79], [1.68, 5.72, 11.69], [4.11, 4.54, 11.69], [4.43, 7.45, 11.69], [5.11, 5.9, 12.52], [5.11, 8.86, 13.07], [0.88, 4.61, 13.9], [3.56, 5.79, 13.9], [0.68, 7.31, 13.9], [2.56, 7.38, 14.8], [5.11, 5.9, 15.5], [1.68, 8.67, 16.4], [4.11, 7.49, 16.4], [1.88, 5.97, 16.4], [5.11, 8.86, 17.24], [2.56, 7.38, 17.79], [0.88, 7.56, 18.62], [3.56, 8.74, 18.62], [3.24, 5.83, 18.62], [0.0, 5.91, 19.49], [0.01, 0.02, 20.24], [4.22, 7.21, 21.06], [1.56, 6.07, 21.09], [4.46, 4.48, 21.11], [2.59, 7.4, 21.99], [5.12, 5.93, 22.42], [3.45, 6.0, 23.18], [0.87, 7.43, 23.21], [3.27, 8.83, 23.24], [2.55, 4.45, 24.19], [0.37, 7.07, 43.74], [0.37, 1.32, 43.74], [0.84, 4.2, 43.33], [1.88, 8.62, 42.91], [4.89, 2.69, 42.63], [4.89, 5.7, 42.63], [3.6, 4.19, 42.39], [3.63, 1.57, 41.52], [3.62, 6.82, 41.52], [0.77, 2.6, 40.92], [0.77, 5.79, 40.92], [0.75, 8.62, 40.7], [2.34, 4.2, 39.94], [4.79, 7.11, 39.93], [4.79, 1.29, 39.93], [3.73, 8.62, 39.25], [3.71, 5.88, 38.81], [3.71, 2.51, 38.81], [0.84, 6.96, 38.27], [0.85, 1.44, 38.27], [0.86, 4.2, 37.84], [2.3, 8.63, 37.2], [4.86, 2.69, 37.2], [4.86, 5.71, 37.2], [3.75, 4.2, 36.55], [3.77, 1.44, 36.13], [3.76, 6.96, 36.12], [0.84, 2.53, 35.53], [0.85, 5.87, 35.53], [0.86, 8.63, 35.1], [2.3, 4.2, 34.45], [4.86, 7.12, 34.46], [4.86, 1.28, 34.45], [3.75, 8.63, 33.81], [3.77, 5.86, 33.38], [3.76, 2.53, 33.38], [0.84, 6.96, 32.78], [0.85, 1.44, 32.79], [0.86, 4.2, 32.36], [2.3, 8.63, 31.71], [4.86, 2.69, 31.71], [4.86, 5.71, 31.71], [3.75, 4.2, 31.07], [3.81, 1.5, 30.53], [3.78, 6.92, 30.58], [0.97, 2.56, 30.15], [0.91, 5.82, 30.11], [0.87, 8.63, 29.79], [2.48, 4.16, 28.99], [-0.11, 7.12, 29.01], [-0.05, 1.32, 28.96], [3.96, 8.65, 28.24], [4.03, 5.81, 27.86], [4.24, 2.72, 27.83], [1.16, 6.9, 27.54], [1.31, 1.44, 27.56], [1.75, 5.5, 25.52], [2.55, 8.58, 26.3], [5.4, 2.64, 26.13], [5.13, 5.9, 26.18], [4.1, 4.37, 25.5], [4.38, 1.16, 25.46], [4.48, 7.48, 25.41]], "largest_force_eV_per_A": 0.054}, "notes_on_the_results": {"warnings": ["In the slab of PbSb₂O₆, the elements' potentials have shifted from the bulk's by amounts that differ by 0.41 eV, and their mean places its edges.", "The joined cell has rearranged, moving an atom of O in PbSb₂O₆ by 2.1 Å, and another search could end elsewhere.", "The crystals have begun to react or mix, and the values include that. These atoms have lost at least half of their shortest bonds to their own crystal, and are bonded to the other: 1 O of PbSb₂O₆ (from Sb to Mn)."]}, "run_times": ["structure search with the learned potential PET-MAD and D3 (143 atoms): 348 s on 16 vCPUs (AMD EPYC).", "r²SCAN+rVV10 potentials and edges of a bulk crystal in our DFT code, 2 runs (9 to 10 atoms): 5 to 14 s each on 16 vCPUs (AMD EPYC).", "HSE06 band edges of a bulk crystal in our DFT code, 2 runs (9 to 10 atoms): 10 to 20 s each on 16 vCPUs (AMD EPYC).", "r²SCAN+rVV10 relaxation of a slab in our DFT code, 5 runs (63 to 143 atoms): 49 to 2,323 s each on 16 vCPUs (AMD EPYC).", "r²SCAN+rVV10 single point of a slab in our DFT code, 3 runs (63 to 143 atoms): 30 to 533 s each on 16 vCPUs (AMD EPYC)."]}